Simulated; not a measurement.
{"title": "B dissolved in MoSi₂, between its sites and at its vacancies", "series": ["B in silicides, at vacancies", "B in silicides, between the sites", "Light impurities in MoSi₂, at Mo vacancies", "Light impurities in MoSi₂, at Si vacancies", "Light impurities in MoSi₂, between the sites"], "method": "Plane-wave PAW DFT in VASP 6.6.1, in a neutral periodic cell of the ideal crystal, of fixed size, with no spin–orbit coupling. The supercells have no spin, though PBEsol tested the guest's main structures for a moment. The learned potentials PET-OMat-S 1.0 and PET-MAD-S 1.6 proposed structures and shaped the optimiser's steps, and give none of the values. r²SCAN relaxed them with quicker settings: a coarse 2×2×2 k-mesh, a smearing of 0.2 eV, a cutoff of 400 eV, and softer PAW datasets, some with fewer semicore shells. Those also gave the guest's force constants, by central differences with the host held still. Its final energies are single points at 500 eV, with the recommended or harder datasets, on a 4×4×4 mesh in the coarse mesh's density (Harris's energy), extrapolated from a smearing of 0.1 eV to none. For those each structure was given any symmetry that it had within 0.1 Å, and stretched to those datasets' lattice, which was relaxed at 800 eV. r²SCAN+rVV10, PBEsol and RPBE gave single points at those structures on the coarse mesh, stretched to each one's own lattice (for r²SCAN+rVV10 only to first order, by the pressure), and take r²SCAN's correction for the mesh and its force constants. Each relaxed its own gases and elements.", "search": "Each potential relaxed the guest from starts all over the crystal and within 2.8 Å of each vacancy, and shook the lowest forms. Forms with a neighbour of another element in the vacancy, and the guest at that neighbour's site, were also sought. r²SCAN screened the unlike low ones by single points, and relaxed the likeliest. A lower form can be missed, and the guest meets no other defect or guest. Twenty random cases were searched again, harder and from another seed but with the same potentials. They gave no lower interstitial, and one trap that was 0.04 eV lower. ", "definitions": "A solution energy is that of putting one guest atom in the crystal, in the lowest form found, and is positive where that costs energy. It's static unless it has the zero-point energies, of the guest and the gas alone. At a vacancy the guest may take the empty site or lie beside it, and the removed atom joins its own pure element (body-centred cubic Mo; diamond-cubic Si), so those energies are lower in a crystal that is poor in that element, and the sites are not for one equilibrium. A binding energy is that gained when an interstitial guest meets a vacancy that is already there. A solubility is the guests per host atom in equilibrium with 1 bar of each named gas, for an ideal gas and guests that don't meet. Above about −2 it only says how far the guest's activity must fall for the solution to be dilute, and any compound that the guest forms with the host would cap it. Values at a temperature count the guest's own harmonic vibrations and its equivalent places, but not the host's vibrations, expansion, melting or changes of phase, which can be worth a decade or two. A relaxation volume is the defect's swelling of the crystal at a fixed shape: the rise in the cell's pressure times its volume, over the bulk modulus for an even scaling of the perfect crystal. A free crystal's can differ much where the crystal is anisotropic or its atoms shift under pressure, and a small one even in sign. The strain energy is roughly what the even swelling would release, and hasn't been taken off.", "known_errors": "We found no sound measurement for this sort of guest and host, so these values are unchecked. In tests, a still finer mesh moved solution and binding energies by up to 0.07 eV (6%) in eight cases, harder datasets at 600 eV by up to 0.04 eV (1%) in six, and a self-consistent density moved five solution energies by up to 0.03 eV (1%). Seventeen metals' vacancies were within 3% of a second program's. The fine mesh's own correction can be 0.6 eV (20 to 60%), so the other methods, which borrow it, aren't wholly independent. The cell's size wasn't tested. Relaxation volumes come from the coarse mesh, and were up to 12% off for five interstitials, and probably about 20% for copper's vacancy, though one doubtful test gave 50%.", "doubts": ["Some of these results are doubtful; see the notes after them."], "host": {"name": "MoSi₂", "structure": "tetragonal MoSi₂ type", "space_group": "I4/mmm (139)", "r²SCAN lattice constants, Å": [3.204, 3.204, 7.823], "r²SCAN bulk modulus, under a uniform stretch with no relaxation, GPa": 222, "supercell": "192 sites, about 15 Å or more from their images", "formation energy, eV per atom": {"r²SCAN": -0.46, "r²SCAN+rVV10": -0.49, "PBEsol": -0.6, "RPBE": -0.47}, "r²SCAN mean Bader charges, e": {"Mo": 0.13, "Si": -0.07}}, "forms": {"as an interstitial": {"solution energy, eV": {"from α-rhombohedral B": {"static": {"r²SCAN": 2.08, "r²SCAN+rVV10": 2.08, "PBEsol": 2.05, "RPBE": 2.05}}, "from B₂H₆, leaving H₂": {"static": {"r²SCAN": 2.21, "r²SCAN+rVV10": 2.11, "PBEsol": 2.11, "RPBE": 2.18}, "with zero-point energies": {"r²SCAN": 1.89, "r²SCAN+rVV10": 1.79, "PBEsol": 1.79, "RPBE": 1.87}}}, "agreement": "r²SCAN, r²SCAN+rVV10, PBEsol and RPBE put the static solution energy from α-rhombohedral B from 2.05 to 2.08 eV, a spread of 1% of r²SCAN's value.", "log₁₀ of the solubility in this form": {"under B₂H₆ and H₂": {"100 °C": {"r²SCAN": -22.3, "r²SCAN+rVV10": -21.1, "PBEsol": -21.0, "RPBE": -22.1}, "400 °C": {"r²SCAN": -10.2, "r²SCAN+rVV10": -9.5, "PBEsol": -9.5, "RPBE": -10.1}, "800 °C": {"r²SCAN": -4.4, "r²SCAN+rVV10": -4.0, "PBEsol": -4.0, "RPBE": -4.4}}}, "r²SCAN's lowest form": {"form": "The guest lies 1.73 Å from the nearest site, which is one of Si.", "guest's nearest atoms' distances, Å": {"Si": [1.99, 1.99, 1.99, 1.99], "Mo": [2.48, 2.48, 2.48, 2.48]}, "guest's Bader charge, e": -2.16, "guest's Bader volume, Å³": 11.8, "quanta of the guest's vibrations, meV": [62, 86, 86], "relaxation volume, Å³": 5.9, "strain energy of the fixed cell, eV": 0.01, "atoms around the guest (x y z from it, Å)": "Si 0.00 -1.86 -0.72; Si -1.86 0.00 0.72; Si 0.00 1.86 -0.72; Si 1.86 0.00 0.72; Mo 0.00 1.58 1.91; Mo 1.58 0.00 -1.91; Mo -1.58 0.00 -1.91; Mo 0.00 -1.58 1.91"}}, "at the Mo vacancy": {"lone vacancy's formation energy, eV": {"r²SCAN": 4.01, "r²SCAN+rVV10": 4.09, "PBEsol": 3.86, "RPBE": 3.62}, "solution energy, with the making of the vacancy, eV": {"from α-rhombohedral B": {"static": {"r²SCAN": 5.42, "r²SCAN+rVV10": 5.51, "PBEsol": 5.32, "RPBE": 5.02}}, "from B₂H₆, leaving H₂": {"static": {"r²SCAN": 5.55, "r²SCAN+rVV10": 5.55, "PBEsol": 5.37, "RPBE": 5.15}, "with zero-point energies": {"r²SCAN": 5.22, "r²SCAN+rVV10": 5.23, "PBEsol": 5.06, "RPBE": 4.84}}}, "binding energy, eV": {"static": {"r²SCAN": 0.67, "r²SCAN+rVV10": 0.65, "PBEsol": 0.6, "RPBE": 0.65}, "with zero-point energies": {"r²SCAN": 0.67, "r²SCAN+rVV10": 0.65, "PBEsol": 0.59, "RPBE": 0.65}}, "agreement": "r²SCAN, r²SCAN+rVV10, PBEsol and RPBE put the static binding energy from 0.60 to 0.67 eV, a spread of 10% of r²SCAN's value.", "log₁₀ of the vacancies per host atom that would trap half of the guests": {"100 °C": {"r²SCAN": -10.1, "r²SCAN+rVV10": -9.9, "PBEsol": -9.1, "RPBE": -9.8}, "400 °C": {"r²SCAN": -6.1, "r²SCAN+rVV10": -5.9, "PBEsol": -5.5, "RPBE": -5.9}, "800 °C": {"r²SCAN": -4.2, "r²SCAN+rVV10": -4.1, "PBEsol": -3.8, "RPBE": -4.1}}, "in r²SCAN": {"form": "The guest lies 1.66 Å from the nearest site, which is one of Si. Site with no atom of its own within 0.7 Å: Mo (2.6 Å from the guest).", "guest's nearest atoms' distances, Å": {"Si": [1.96, 1.97, 1.99, 1.99], "Mo": [2.44, 2.44, 2.51]}, "guest's Bader charge, e": -2.23, "guest's Bader volume, Å³": 13.0, "quanta of the guest's vibrations, meV": [64, 85, 91], "relaxation volume, Å³": 4.1, "strain energy of the fixed cell, eV": 0.0, "atoms around the guest (x y z from it, Å)": "Si 0.00 -1.85 0.63; Si 0.00 1.88 0.57; Si 1.81 0.06 -0.82; Si -1.81 0.06 -0.82; Mo 1.59 0.03 1.85; Mo -1.59 0.03 1.85; Mo 0.00 -1.53 -2.00; Si 0.00 -1.58 3.18"}}, "at the Si vacancy": {"lone vacancy's formation energy, eV": {"r²SCAN": 2.37, "r²SCAN+rVV10": 2.5, "PBEsol": 2.59, "RPBE": 2.14}, "solution energy, with the making of the vacancy, eV": {"from α-rhombohedral B": {"static": {"r²SCAN": 1.64, "r²SCAN+rVV10": 1.66, "PBEsol": 1.72, "RPBE": 1.56}}, "from B₂H₆, leaving H₂": {"static": {"r²SCAN": 1.76, "r²SCAN+rVV10": 1.7, "PBEsol": 1.77, "RPBE": 1.7}, "with zero-point energies": {"r²SCAN": 1.38, "r²SCAN+rVV10": 1.31, "PBEsol": 1.4, "RPBE": 1.33}}}, "binding energy, eV": {"static": {"r²SCAN": 2.82, "r²SCAN+rVV10": 2.92, "PBEsol": 2.93, "RPBE": 2.62}, "with zero-point energies": {"r²SCAN": 2.88, "r²SCAN+rVV10": 2.98, "PBEsol": 2.99, "RPBE": 2.68}}, "agreement": "r²SCAN, r²SCAN+rVV10, PBEsol and RPBE put the static binding energy from 2.62 to 2.93 eV, a spread of 11% of r²SCAN's value.", "log₁₀ of the vacancies per host atom that would trap half of the guests": {"100 °C": {"r²SCAN": -39.4, "r²SCAN+rVV10": -40.8, "PBEsol": -40.9, "RPBE": -36.7}, "400 °C": {"r²SCAN": -22.3, "r²SCAN+rVV10": -23.0, "PBEsol": -23.1, "RPBE": -20.8}, "800 °C": {"r²SCAN": -14.4, "r²SCAN+rVV10": -14.9, "PBEsol": -14.9, "RPBE": -13.5}}, "in r²SCAN": {"form": "The guest is on a site of Si, 0.14 Å from its centre.", "guest's nearest atoms' distances, Å": {"Si": [2.38, 2.61, 2.61, 2.61, 2.61], "Mo": [2.51, 2.51, 2.51, 2.51, 2.77]}, "guest's Bader charge, e": -0.55, "guest's Bader volume, Å³": 10.6, "quanta of the guest's vibrations, meV": [37, 37, 37], "relaxation volume, Å³": -5.1, "strain energy of the fixed cell, eV": 0.01, "atoms around the guest (x y z from it, Å)": "Si 0.00 0.00 -2.38; Mo 1.59 -1.59 -1.13; Mo -1.59 -1.59 -1.13; Mo 1.59 1.59 -1.13; Mo -1.59 1.59 -1.13; Si -1.54 1.54 1.44; Si 1.54 -1.54 1.44; Si -1.54 -1.54 1.44; Si 1.54 1.54 1.44; Mo 0.00 0.00 2.77; Si -3.19 0.00 0.15; Si 0.00 3.19 0.15; Si 3.19 0.00 0.15; Si 0.00 -3.19 0.15"}}}, "notes_on_the_results": {"doubts": ["Vacancies' energies converge slowly with the cell's size in MoSi₂ and WSi₂. "]}, "run_times": ["a perfect crystal, relaxed in r²SCAN in VASP, 5 runs (1 to 12 atoms): 74 to 603 s each on 32 vCPUs (AMD EPYC, Intel Xeon).", "a perfect crystal, relaxed in PBEsol in VASP, 4 runs (1 to 12 atoms): 35 to 330 s each on 32 vCPUs (AMD EPYC, Intel Xeon).", "a perfect crystal, relaxed in RPBE in VASP, 4 runs (1 to 12 atoms): 33 to 336 s each on 32 vCPUs (AMD EPYC, Intel Xeon).", "a perfect crystal, relaxed in r²SCAN+rVV10 in VASP, 4 runs (1 to 12 atoms): 50 to 656 s each on 32 vCPUs (AMD EPYC, Intel Xeon).", "a reference gas, relaxed in r²SCAN in VASP, with its vibrations, 2 runs (2 to 8 atoms): 197 to 926 s each on 16 vCPUs (AMD EPYC).", "a reference gas, relaxed in PBEsol in VASP, with its vibrations, 2 runs (2 to 8 atoms): 195 to 347 s each on 16 vCPUs (AMD EPYC).", "a reference gas, relaxed in RPBE in VASP, with its vibrations, 2 runs (2 to 8 atoms): 90 to 338 s each on 16 vCPUs (AMD EPYC).", "a reference gas, relaxed in r²SCAN+rVV10 in VASP, with its vibrations, 2 runs (2 to 8 atoms): 550 to 2,376 s each on 16 vCPUs (AMD EPYC).", "single points in r²SCAN and r²SCAN+rVV10 in VASP, with Bader charges by critic2, and r²SCAN's levels on the fine mesh, 8 runs (191 to 193 atoms): 5,420 to 11,206 s each on 32 vCPUs (AMD EPYC, Intel Xeon).", "a PBEsol single point in VASP, on the coarse mesh, 8 runs (191 to 193 atoms): 1,387 to 1,725 s each on 16 vCPUs (AMD EPYC, Intel Xeon).", "a RPBE single point in VASP, on the coarse mesh, 8 runs (191 to 193 atoms): 1,538 to 2,866 s each on 16 vCPUs (AMD EPYC, Intel Xeon).", "a search for forms and paths with the learned potential PET-OMat-S 1.0, which only proposes structures (193 atoms): 995 s on 8 vCPUs (AMD EPYC).", "a search for forms and paths with the learned potential PET-MAD-S 1.6, which only proposes structures (193 atoms): 1,622 s on 8 vCPUs (AMD EPYC).", "the choice of the next runs, with any further paths from the learned potential PET-OMat-S 1.0, 7 runs: 2 to 3 s each on 4 vCPUs (AMD EPYC, Intel Xeon).", "a r²SCAN single point in VASP, to screen a proposed structure, 18 runs (191 to 193 atoms): 1,116 to 2,781 s each on 16 vCPUs (AMD EPYC, Intel Xeon).", "a r²SCAN relaxation in VASP, with the guest's force constants, 3 runs (192 to 193 atoms): 4,015 to 5,237 s each on 32 vCPUs (AMD EPYC, Intel Xeon).", "a r²SCAN search for a saddle in VASP, with the guest's force constants and a descent to its ends, 4 runs (193 atoms): 2,545 to 15,375 s each on 32 vCPUs (AMD EPYC, Intel Xeon).", "a r²SCAN search for a saddle in VASP, from an elastic band, with the guest's force constants and a descent to its ends (193 atoms): 21,895 s on 32 vCPUs (AMD EPYC).", "PBEsol single points in VASP, with and without spin, 4 runs (192 to 193 atoms): 3,364 to 4,418 s each on 16 vCPUs (AMD EPYC).", "a search for single sites' forms with the learned potential PET-MAD-S 1.6, which only proposes structures, 2 runs (191 atoms): 573 to 1,244 s each on 4 vCPUs (AMD EPYC).", "a search for single sites' forms with the learned potential PET-OMat-S 1.0, which only proposes structures, 2 runs (191 atoms): 472 to 857 s each on 4 vCPUs (AMD EPYC).", "a r²SCAN relaxation in VASP, 2 runs (191 atoms): 2,771 to 3,642 s each on 32 vCPUs (Intel Xeon).", "a search for the guest's forms at a vacancy with the learned potential PET-OMat-S 1.0, which only proposes structures, 4 runs (192 atoms): 162 to 292 s each on 8 vCPUs (AMD EPYC).", "a search for the guest's forms at a vacancy with the learned potential PET-MAD-S 1.6, which only proposes structures, 2 runs (192 atoms): 270 to 516 s each on 8 vCPUs (AMD EPYC)."]}